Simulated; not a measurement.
{"series": "Thermal ALD on CsCl-type RuSi(110) from [RuCl2(CO)3]2", "what_changes": "the co-reactant", "about": "These values are gathered from the members' own records, and the series may have further members that aren't given here. A pair of members is compared in the methods that have both. The methods disagree on it if two put it in opposite orders, each by more than any stated margin, and it's otherwise too close to tell if one is within that margin. Signs are counted likewise. A percentage is null where the mean size is within the margin. Agreement between methods doesn't show that they're right.", "quantities": [{"quantity": "the width of the film's window of self-limited growth up to 400 °C, in K (25 for each temperature in it)", "methods_and_checks": ["Our own mean-field simulations of thermal ALD on one face of the film, every 25 °C from 50 to 650 °C, with rate constants from plane-wave DFT: rev-vdW-DF2's structures and vibrations, and each functional's single points. Doses are 10 Pa of the precursor for 2 s and 100 Pa of each co-reactant for 10 s. optB88-vdW is close kin to rev-vdW-DF2, and RPBE has no dispersion, which can give a molecule a false barrier to landing. The model has only the film's own surface and buries free carbon only where a quantity says so, so it can miss the decomposition that ends a real window. It assumes that by-products never return, so that an uphill cycle can run, that a dose of Si or B limits itself, and that just one layer of a compound film can react in a cycle, and mixes freely. It also assumes that H and a co-reactant's own species don't crowd the precursor's, though in DFT's layers they do. Many windows rest on that, so a note gives rev-vdW-DF2's value with shared crowding where it differs. Each cycle has its own list of steps, whose choice can change a carbon-bearing precursor's growth hundreds of times, and decide whether there is any. A full layer can jam, since a step's products need their whole size in it, which can give a false lack of growth. Growth can be very sensitive to those sizes: making one residue 7% smaller cut one cycle's a hundredfold, and giving fragments that differ only in H their own sizes, in place of one, moved some onsets by over 200 K, in several functionals alike. Growth counts as the film's where it's near its composition, the precursor doesn't go on depositing with its residues, and no one foreign solid stays favoured, with over one atom a nm² of its foreign elements on the face, through all the doses (in unlimited growth, the precursor's) of the last cycle, or of most of the last ones where they swing. One usually is after some dose, so a real film may be impure. Growth doesn't count as self-limited where a longer dose of the precursor, or of a co-reactant with Al or Zn, was found to raise the deposit steeply, to several layers. All four functionals put every checked deposition from a halide, a carbonyl or RuO4 too far uphill, by about half of its enthalpy's mean size, so a lack of growth, or etching, may be false even where they agree. This model missed our pass mark against published processes (70% of each outcome right, and temperatures within 50 K, better than guessing their median and 75% in order). So did an earlier version, whose cases guided its changes. It ran at its own doses, on flat faces, and is fitted to no case, but wasn't built blind to any. Growth counted, self-limited or not, at any temperature that the paper tried, unless one foreign solid stayed favoured. The figures are rev-vdW-DF2's. Its new cases are too few for a pass. Of 6 processes that grew the metal, it grew it in 3, but all of those are just old cases with one more dose. In 6 that grew an oxide or a nitride, it grew no metal, but nothing else either. For 7 precursors, its temperatures of decomposition were a mean 219 K from the published ones (42% of the absolute temperature; +162 K with its sign), or 120 K (23%; +40 K) if their carbon can become graphite, against 85 K for guessing their median. Many of the published ones are only upper bounds, and one is disputed. On the old cases, which are no test of the changes, it grew the metal in 19 of the 24 that did (RPBE in 4, and rev-vdW-DF2 in 2 if every adsorbate crowds every other), and wrongly in 3 of the 11 that didn't. It was off by 78 K (16%; +58 K) in 18 lowest reported temperatures of growth, against 47 K for guessing, and by 267 K (50%; +255 K) in 8 of decomposition, or 126 K (24%; +37 K) with graphite, against 86 K. Temperatures outside 50 to 650 °C count as those ends, and without graphite 9 of the 15 precursors didn't decompose below 650 °C. Most of the processes that grew the metal burn the ligands of Ru, Rh or Ir, and none confirms the model's growth from a chloride, or of a silicide or an aluminide. The model also missed our pass mark on published processes for Co, Cu, Ni, Pt, W and four nitrides, with no silicide or aluminide among them. They were listed beforehand, but the model was then changed after runs on closely related cycles, and a few weren't calculated. In rev-vdW-DF2 it grew the metal in 13 of 15 that did (7 if every adsorbate crowds every other, and 4 in RPBE), though two of those were only a Cu precursor's own decomposition. The count stayed at 13 until more of nitrogen's steps were added, which made it 14, but that came after these results had been seen, so the gain is no test. It grew the metal in just 2 of 12 more that had been set aside as poorer tests. It grew a conducting nitride in 2 of 10 that did, and only from 450 °C. Of 28 that gave an oxide, another nitride or nothing, it wrongly grew the conductor in 11 (4 with that crowding), and nothing in 14. With O₂ or O₃ as the only co-reactant, all 12 processes of Co, Cu, Ni and W really gave oxides, but it gave the metal in 7. It was off by a mean 122 K (23% of the absolute temperature; +89 K with its sign) in 11 lowest reported temperatures of growth, most of all on the nitrides, against 79 K for guessing their median. In 11 temperatures of decomposition, many only bounds and none on Cu or Ni, it was off by 264 K (51%; +264 K), or 135 K (26%; +84 K) with graphite, against 66 K. Those figures count as 650 °C the 2 that didn't grow below that, and the 7 that didn't decompose (1 with graphite)."], "members": [{"member": "Si2H6", "note": "Any metal from the precursor by itself grows at this compound face's rates, though it would soon cover the face, so such growth may be false. The precursor's carbon has no sink in the model's main runs, so any that stays shuts the face, and limits the growth by assumption. A lack of deposition by the precursor alone, or a window's upper end, is therefore no sign that it's stable. In the other limit, if its carbon can also become graphite with no barrier, which may be too easy, the precursor alone first goes on depositing at 300 °C in rev-vdW-DF2. Only bare C atoms and chains become graphite, so any other fragments can jam the face, and delay that by over 100 K. RuCl3 (which is assumed to be as volatile as RuI3) leaves as fast as its vapour pressure in the model allows at 400 to 525 °C in rev-vdW-DF2; 350 to 550 °C in r²SCAN+rVV10; 425 to 550 °C in optB88-vdW. That rate is an upper bound, and the pressure can be several powers of ten off, so any etching, onset or end of growth there is unsure. Such swings need the model's uniform layer, and may not be real. In rev-vdW-DF2 at 175 to 400 °C a dose converts or removes nearly all of the main solid in the one layer within reach, so with a deeper reach it might go on.", "rev-vdW-DF2": 0.0, "r²SCAN+rVV10": 0.0, "optB88-vdW": 0.0, "RPBE": 0.0}, {"member": "Si3H8", "note": "Any metal from the precursor by itself grows at this compound face's rates, though it would soon cover the face, so such growth may be false. The precursor's carbon has no sink in the model's main runs, so any that stays shuts the face, and limits the growth by assumption. A lack of deposition by the precursor alone, or a window's upper end, is therefore no sign that it's stable. In the other limit, if its carbon can also become graphite with no barrier, which may be too easy, the precursor alone first goes on depositing at 300 °C in rev-vdW-DF2. Only bare C atoms and chains become graphite, so any other fragments can jam the face, and delay that by over 100 K. RuCl3 (which is assumed to be as volatile as RuI3) leaves as fast as its vapour pressure in the model allows at 400 to 525 °C in rev-vdW-DF2; 350 to 550 °C in r²SCAN+rVV10; 425 to 550 °C in optB88-vdW. That rate is an upper bound, and the pressure can be several powers of ten off, so any etching, onset or end of growth there is unsure. At 50 °C in RPBE the cycles don't settle, but swing, and their mean is given. Such swings need the model's uniform layer, and may not be real. In rev-vdW-DF2 at 175 to 400 °C a dose converts or removes nearly all of the main solid in the one layer within reach, so with a deeper reach it might go on.", "rev-vdW-DF2": 0.0, "r²SCAN+rVV10": 0.0, "optB88-vdW": 0.0, "RPBE": 0.0}, {"member": "SiCl4 and then H2", "note": "Any metal from the precursor by itself grows at this compound face's rates, though it would soon cover the face, so such growth may be false. The precursor's carbon has no sink in the model's main runs, so any that stays shuts the face, and limits the growth by assumption. A lack of deposition by the precursor alone, or a window's upper end, is therefore no sign that it's stable. In the other limit, if its carbon can also become graphite with no barrier, which may be too easy, the precursor alone first goes on depositing at 300 °C in rev-vdW-DF2. Only bare C atoms and chains become graphite, so any other fragments can jam the face, and delay that by over 100 K. RuCl3 (which is assumed to be as volatile as RuI3) leaves as fast as its vapour pressure in the model allows at 400 to 525 °C in rev-vdW-DF2; 350 to 550 °C in r²SCAN+rVV10; 425 to 550 °C in optB88-vdW. That rate is an upper bound, and the pressure can be several powers of ten off, so any etching, onset or end of growth there is unsure.", "rev-vdW-DF2": 0.0, "r²SCAN+rVV10": 0.0, "optB88-vdW": 0.0, "RPBE": 0.0}, {"member": "SiH2Cl2", "note": "Any metal from the precursor by itself grows at this compound face's rates, though it would soon cover the face, so such growth may be false. The precursor's carbon has no sink in the model's main runs, so any that stays shuts the face, and limits the growth by assumption. A lack of deposition by the precursor alone, or a window's upper end, is therefore no sign that it's stable. In the other limit, if its carbon can also become graphite with no barrier, which may be too easy, the precursor alone first goes on depositing at 300 °C in rev-vdW-DF2. Only bare C atoms and chains become graphite, so any other fragments can jam the face, and delay that by over 100 K. RuCl3 (which is assumed to be as volatile as RuI3) leaves as fast as its vapour pressure in the model allows at 400 to 525 °C in rev-vdW-DF2; 350 to 550 °C in r²SCAN+rVV10; 425 to 550 °C in optB88-vdW. That rate is an upper bound, and the pressure can be several powers of ten off, so any etching, onset or end of growth there is unsure. In rev-vdW-DF2 at 150 to 400 °C a dose converts or removes nearly all of the main solid in the one layer within reach, so with a deeper reach it might go on.", "rev-vdW-DF2": 0.0, "r²SCAN+rVV10": 0.0, "optB88-vdW": 0.0, "RPBE": 0.0}, {"member": "SiH2I2", "note": "Any metal from the precursor by itself grows at this compound face's rates, though it would soon cover the face, so such growth may be false. The precursor's carbon has no sink in the model's main runs, so any that stays shuts the face, and limits the growth by assumption. A lack of deposition by the precursor alone, or a window's upper end, is therefore no sign that it's stable. In the other limit, if its carbon can also become graphite with no barrier, which may be too easy, the precursor alone first goes on depositing at 300 °C in rev-vdW-DF2. Only bare C atoms and chains become graphite, so any other fragments can jam the face, and delay that by over 100 K. RuCl3 (which is assumed to be as volatile as RuI3) leaves as fast as its vapour pressure in the model allows at 400 to 525 °C in rev-vdW-DF2; 350 to 550 °C in r²SCAN+rVV10; 425 to 550 °C in optB88-vdW. That rate is an upper bound, and the pressure can be several powers of ten off, so any etching, onset or end of growth there is unsure. In rev-vdW-DF2 at 150 to 400 °C a dose converts or removes nearly all of the main solid in the one layer within reach, so with a deeper reach it might go on.", "rev-vdW-DF2": 0.0, "r²SCAN+rVV10": 0.0, "optB88-vdW": 0.0, "RPBE": 0.0}, {"member": "SiH3CH3", "note": "Any metal from the precursor by itself grows at this compound face's rates, though it would soon cover the face, so such growth may be false. The precursor's carbon has no sink in the model's main runs, so any that stays shuts the face, and limits the growth by assumption. A lack of deposition by the precursor alone, or a window's upper end, is therefore no sign that it's stable. In the other limit, if its carbon can also become graphite with no barrier, which may be too easy, the precursor alone first goes on depositing at 300 °C in rev-vdW-DF2. Only bare C atoms and chains become graphite, so any other fragments can jam the face, and delay that by over 100 K. RuCl3 (which is assumed to be as volatile as RuI3) leaves as fast as its vapour pressure in the model allows at 400 to 525 °C in rev-vdW-DF2; 350 to 550 °C in r²SCAN+rVV10; 425 to 550 °C in optB88-vdW. That rate is an upper bound, and the pressure can be several powers of ten off, so any etching, onset or end of growth there is unsure. At 100 °C in r²SCAN+rVV10 the cycles don't settle, but swing, and their mean is given. Such swings need the model's uniform layer, and may not be real.", "rev-vdW-DF2": 0.0, "r²SCAN+rVV10": 0.0, "optB88-vdW": 0.0, "RPBE": 0.0}, {"member": "SiH3Cl", "note": "Any metal from the precursor by itself grows at this compound face's rates, though it would soon cover the face, so such growth may be false. The precursor's carbon has no sink in the model's main runs, so any that stays shuts the face, and limits the growth by assumption. A lack of deposition by the precursor alone, or a window's upper end, is therefore no sign that it's stable. In the other limit, if its carbon can also become graphite with no barrier, which may be too easy, the precursor alone first goes on depositing at 300 °C in rev-vdW-DF2. Only bare C atoms and chains become graphite, so any other fragments can jam the face, and delay that by over 100 K. RuCl3 (which is assumed to be as volatile as RuI3) leaves as fast as its vapour pressure in the model allows at 400 to 525 °C in rev-vdW-DF2; 350 to 550 °C in r²SCAN+rVV10; 425 to 550 °C in optB88-vdW. That rate is an upper bound, and the pressure can be several powers of ten off, so any etching, onset or end of growth there is unsure. In rev-vdW-DF2 at 175 to 400 °C a dose converts or removes nearly all of the main solid in the one layer within reach, so with a deeper reach it might go on.", "rev-vdW-DF2": 0.0, "r²SCAN+rVV10": 0.0, "optB88-vdW": 0.0, "RPBE": 0.0}, {"member": "SiH3N(CH3)2", "note": "Any metal from the precursor by itself grows at this compound face's rates, though it would soon cover the face, so such growth may be false. The precursor's carbon has no sink in the model's main runs, so any that stays shuts the face, and limits the growth by assumption. A lack of deposition by the precursor alone, or a window's upper end, is therefore no sign that it's stable. In the other limit, if its carbon can also become graphite with no barrier, which may be too easy, the precursor alone first goes on depositing at 300 °C in rev-vdW-DF2. Only bare C atoms and chains become graphite, so any other fragments can jam the face, and delay that by over 100 K. RuCl3 (which is assumed to be as volatile as RuI3) leaves as fast as its vapour pressure in the model allows at 400 to 525 °C in rev-vdW-DF2; 350 to 550 °C in r²SCAN+rVV10; 425 to 550 °C in optB88-vdW. That rate is an upper bound, and the pressure can be several powers of ten off, so any etching, onset or end of growth there is unsure.", "rev-vdW-DF2": 0.0, "r²SCAN+rVV10": 0.0, "optB88-vdW": 0.0, "RPBE": 0.0}, {"member": "SiH4", "note": "Any metal from the precursor by itself grows at this compound face's rates, though it would soon cover the face, so such growth may be false. The precursor's carbon has no sink in the model's main runs, so any that stays shuts the face, and limits the growth by assumption. A lack of deposition by the precursor alone, or a window's upper end, is therefore no sign that it's stable. In the other limit, if its carbon can also become graphite with no barrier, which may be too easy, the precursor alone first goes on depositing at 300 °C in rev-vdW-DF2. Only bare C atoms and chains become graphite, so any other fragments can jam the face, and delay that by over 100 K. RuCl3 (which is assumed to be as volatile as RuI3) leaves as fast as its vapour pressure in the model allows at 400 to 525 °C in rev-vdW-DF2; 350 to 550 °C in r²SCAN+rVV10; 425 to 550 °C in optB88-vdW. That rate is an upper bound, and the pressure can be several powers of ten off, so any etching, onset or end of growth there is unsure. In rev-vdW-DF2 at 175 to 400 °C a dose converts or removes nearly all of the main solid in the one layer within reach, so with a deeper reach it might go on.", "rev-vdW-DF2": 0.0, "r²SCAN+rVV10": 0.0, "optB88-vdW": 0.0, "RPBE": 0.0}, {"member": "SiH4 and then H2", "note": "Any metal from the precursor by itself grows at this compound face's rates, though it would soon cover the face, so such growth may be false. The precursor's carbon has no sink in the model's main runs, so any that stays shuts the face, and limits the growth by assumption. A lack of deposition by the precursor alone, or a window's upper end, is therefore no sign that it's stable. In the other limit, if its carbon can also become graphite with no barrier, which may be too easy, the precursor alone first goes on depositing at 300 °C in rev-vdW-DF2. Only bare C atoms and chains become graphite, so any other fragments can jam the face, and delay that by over 100 K. RuCl3 (which is assumed to be as volatile as RuI3) leaves as fast as its vapour pressure in the model allows at 400 to 525 °C in rev-vdW-DF2; 350 to 550 °C in r²SCAN+rVV10; 425 to 550 °C in optB88-vdW. That rate is an upper bound, and the pressure can be several powers of ten off, so any etching, onset or end of growth there is unsure. At 50 °C in RPBE the cycles don't settle, but swing, and their mean is given. Such swings need the model's uniform layer, and may not be real. In rev-vdW-DF2 at 175 to 400 °C a dose converts or removes nearly all of the main solid in the one layer within reach, so with a deeper reach it might go on.", "rev-vdW-DF2": 0.0, "r²SCAN+rVV10": 0.0, "optB88-vdW": 0.0, "RPBE": 0.0}, {"member": "SiHCl3 and then H2", "note": "With shared crowding, 50 K. Any metal from the precursor by itself grows at this compound face's rates, though it would soon cover the face, so such growth may be false. The precursor's carbon has no sink in the model's main runs, so any that stays shuts the face, and limits the growth by assumption. A lack of deposition by the precursor alone, or a window's upper end, is therefore no sign that it's stable. In the other limit, if its carbon can also become graphite with no barrier, which may be too easy, the precursor alone first goes on depositing at 300 °C in rev-vdW-DF2. Only bare C atoms and chains become graphite, so any other fragments can jam the face, and delay that by over 100 K. RuCl3 (which is assumed to be as volatile as RuI3) leaves as fast as its vapour pressure in the model allows at 400 to 525 °C in rev-vdW-DF2; 350 to 550 °C in r²SCAN+rVV10; 425 to 550 °C in optB88-vdW. That rate is an upper bound, and the pressure can be several powers of ten off, so any etching, onset or end of growth there is unsure. In rev-vdW-DF2 at 250 °C more of the metal goes into Ru2Si3 than into RuSi. It counts as the film because the whole deposit is within 9 at.% of its composition. In rev-vdW-DF2 at 250 to 275 and 325 to 400 °C a dose converts or removes nearly all of the main solid in the one layer within reach, so with a deeper reach it might go on.", "RPBE": 0.0}]}]}